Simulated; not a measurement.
{"material": "I4₁/amd ScVO₄(101) on Fm-3m BaO(100)", "family": "junctions of semiconductors and insulators", "design": {"substrate": "BaO", "film": "ScVO4", "fit": 1}, "method": "One abrupt interface between two stoichiometric slabs in vacuum, at 0 K, with the film strained to the substrate. Indices are on the axes of each space group's standard setting. Each crystal was relaxed beforehand in r²SCAN+rVV10 in VASP. The learned potential PET-MAD ranked its faces and endings, and with D3 chose the arrangement, and but for magnetic metals and some other magnets set the film's thinning and inner displacements and each slab's far face, which DFT holds as they are. r²SCAN+rVV10 in our DFT code (PAW, 480 eV, dipole correction) relaxed up to 6 Å on each side of the interface, and the same atoms of each slab alone, for up to three pairs of endings. The values are those of the pair with the highest work of separation less the cost of its two cuts, which is the potential's less what the bare slabs gain in DFT. Band edges are those of the unstrained bulk crystals in HSE06, plus any spin–orbit shift from r²SCAN in VASP, lined up by the atoms' potentials in each slab's middle, and followed to the interface along any field there.", "check_against_measurements": {"summary": "The valence offsets were compared with published measurements on 103 pairs, whatever face was measured, and the conduction offsets on 40, many of them derived from measured gaps. They were 0.91 and 0.93 eV off (root mean square). Half of the valence offsets were within 0.38 eV, but 19 missed by over 1 eV, and the worst by 3.9 eV. Sorted afterwards, those with a face that is said to be made neutral by a partly filled plane, or with a warning of a field, did no better than predicting no change, and those with a gap of over 6 eV were about 1.2 eV off. The work and the dipole are unchecked. About a fifth of the library was added after this comparison: most of its magnets, ordered alloys and semimetals, every crystal of over 24 atoms, and those with Pr, Nd or a noble gas.", "properties": {"valence offset": {"bar": "missed, with a mean error in a change of 0.92 eV, against a bar of 0.35 and 1.76 for predicting no change", "least_change_taken_as_resolved": "0.95 eV"}, "conduction offset": {"bar": "missed, with a mean error in a change of 0.70 eV, against a bar of 0.35 and 1.42 for predicting no change", "least_change_taken_as_resolved": "0.95 eV"}}}, "known_limit": "Our DFT code often warns that a k-mesh, which is shifted off Γ, lacks the crystal's symmetry. For 107 bulk crystals with that warning, the HSE06 gaps were within 0.1 eV of VASP's. Its effect on the slabs is untested.", "warnings": ["Nothing tests how far the two crystals would react in time, or whether this interface could be grown. Other faces, endings or oxygen contents can give very different values."], "caution": "Some of these results are doubtful; see the notes after them.", "substrate": {"formula": "BaO", "space_group": "Fm-3m", "lattice_lengths_A": [5.516, 5.516, 5.516], "face": "(100)", "cells_in_the_ending": 1, "outer_planes_before_relaxing": "BaO, BaO at 2.8 Å", "on_the_relaxed_bare_face": "each element's outermost atom lies at a depth of 0.0 Å for Ba and 0.1 Å for O", "hse06_gap_eV": 3.23, "r2scan_rvv10_gap_without_spin_orbit_coupling_eV": 2.27, "spin_orbit_coupling_included": true, "bare_ionisation_energy_eV": 4.07, "bare_electron_affinity_eV": 0.84}, "film": {"formula": "ScVO4", "space_group": "I4_1/amd", "lattice_lengths_A": [6.775, 6.775, 6.118], "face": "(101)", "cells_in_the_ending": 1, "outer_planes_before_relaxing": "Sc, O₃ at 0.4 Å, VO at 1.1 Å, VO at 2.3 Å", "on_the_relaxed_bare_face": "each element's outermost atom lies at a depth of 0.0 Å for O, 0.3 Å for Sc and 0.8 Å for V", "note": "The lattice lengths are the unstrained crystal's, and the bare levels the strained film's.", "hse06_gap_eV": 4.14, "r2scan_rvv10_gap_without_spin_orbit_coupling_eV": 2.99, "spin_orbit_coupling_included": false, "bare_ionisation_energy_eV": 7.53, "bare_electron_affinity_eV": 3.39}, "fit": "3 cells of ScVO₄(101) on 6 of BaO(100), with [1-1-1] along [001], in 91.3 Å² and 228 atoms; the film is strained by +2.4% and −3.9% in the plane and +0.8% along its normal", "values": {"valence_offset_eV": -2.85, "conduction_offset_eV": -1.94, "work_of_separation_J_per_m2": 1.1, "shortest_distance_across_A": 1.94, "interface_dipole_eV": 0.61, "alignment": "staggered (type II), with the lower conduction edge in ScVO₄ and the higher valence edge in BaO"}, "standard_errors": {}, "definitions": {"valence_offset_eV": "The film's valence edge less the substrate's.", "conduction_offset_eV": "The film's conduction edge less the substrate's.", "work_of_separation_J_per_m2": "The energy to part the interface into two relaxed slabs, with the film still strained.", "shortest_distance_across_A": "The shortest distance between an atom of the substrate and one of the film.", "interface_dipole_eV": "How far joining raises the film's levels against the substrate's, from where a common vacuum level puts them."}, "search": ["the learned potential PET-MAD, with D3's dispersion, relaxed 32 placings, and has a work of separation of 1.31 J/m² for this one", "BaO ends, before relaxing and in one cell of its face, in BaO, BaO at 2.8 Å", "ScVO₄ ends, before relaxing and in one cell of its face, in Sc, O₃ at 0.4 Å, VO at 1.1 Å, VO at 2.3 Å"], "other_endings": [], "bonding": "shortest distance across 1.94 Å (Sc–O, the film's atom first); contacts within 1.17 times their covalent radii and 0.7 Å of both atoms' shortest: Sc–O 2.2 per nm² at 1.94 Å, O–Ba 16.4 per nm² at 2.84–3.27 Å, V–Ba 2.2 per nm² at 3.39–3.83 Å, Sc–Ba 1.1 per nm² at 3.39 Å", "structure": {"cell_A": [[3.901, 3.901, 0.0], [-11.702, 11.702, 0.0], [0.0, 0.0, 50.4]], "symbols": "Ba O Ba O Ba O Ba O Ba O Ba O Ba O Ba O Ba O Ba O Ba O Ba O Ba O Ba O Ba O Ba O Ba O Ba O Ba O Ba O Ba O Ba O Ba O Ba O Ba O Ba O Ba O Ba O Ba O Ba O Ba O Ba O Ba O Ba O Ba O Ba O Ba O Ba O Ba O Ba O Ba O Ba O Sc O O O O V V O O O O Sc Sc O O O O V V O O O O Sc Sc O O O O V V O O O O Sc Sc O O O O V V O O O O Sc Sc O O O O V V O O O O Sc Sc O O O O V V O O O O Sc Sc O O O O V V O O O O Sc Sc O O O O V V O O O O Sc Sc O O O O V V O O O O Sc Sc O O O O V V O O O O Sc Sc O O O O V V O O O O Sc Sc O O O O V V O O O O Sc", "substrate_atoms": 84, "positions_from_the_learned_potential_A": [[-7.8, 11.7, 7.22], [-5.86, 9.74, 7.36], [-5.85, 9.76, 9.95], [-7.81, 11.71, 9.9], [-7.8, 11.7, 12.73], [-5.85, 9.75, 12.73], [-5.85, 9.75, 15.49], [-7.8, 11.7, 15.49], [-7.8, 11.7, 18.25], [-5.85, 9.75, 18.25], [-5.87, 9.82, 20.99], [-7.73, 11.74, 20.89], [-7.62, 7.74, 23.85], [-5.76, 9.76, 23.48], [-7.8, 15.6, 7.22], [-5.86, 13.64, 7.36], [-9.75, 9.76, 9.95], [3.89, 3.9, 9.9], [-7.8, 15.6, 12.73], [-5.85, 13.65, 12.73], [-5.85, 13.65, 15.49], [-7.8, 15.6, 15.49], [-7.8, 15.6, 18.25], [-5.85, 13.65, 18.25], [-9.74, 9.82, 21.05], [0.04, 0.08, 20.96], [-7.49, 11.79, 24.16], [-9.47, 9.99, 24.4], [-3.9, 7.8, 7.22], [-1.96, 5.84, 7.36], [-1.95, 5.85, 9.95], [-3.91, 7.81, 9.9], [-3.9, 7.8, 12.73], [-1.95, 5.85, 12.73], [-1.95, 5.85, 15.49], [-3.9, 7.8, 15.49], [-3.9, 7.8, 18.25], [-1.95, 5.85, 18.25], [-1.98, 5.8, 21.03], [-3.9, 7.8, 21.0], [-0.28, 7.93, 24.1], [-2.05, 5.53, 23.49], [-3.9, 11.7, 7.22], [-1.96, 9.74, 7.36], [-5.85, 5.85, 9.95], [-3.91, 11.71, 9.9], [-3.9, 11.7, 12.73], [-1.95, 9.75, 12.73], [-1.95, 9.75, 15.49], [-3.9, 11.7, 15.49], [-3.9, 11.7, 18.25], [-1.95, 9.75, 18.25], [-5.82, 5.83, 20.95], [-7.86, 7.92, 21.0], [-3.95, 7.88, 23.67], [-2.0, 9.74, 23.48], [-0.0, 3.9, 7.22], [-9.76, 13.64, 7.36], [1.95, 1.95, 9.95], [-0.01, 3.9, 9.9], [-0.0, 3.9, 12.73], [1.95, 1.95, 12.73], [1.95, 1.95, 15.49], [-0.0, 3.9, 15.49], [-0.0, 3.9, 18.25], [1.95, 1.95, 18.25], [-9.68, 13.64, 21.11], [-0.03, 3.85, 21.11], [-11.64, 11.67, 24.16], [-9.17, 13.61, 23.52], [-0.0, 7.8, 7.22], [1.95, 5.84, 7.36], [-1.95, 1.95, 9.95], [-0.01, 7.81, 9.9], [-0.0, 7.8, 12.73], [1.95, 5.85, 12.73], [1.95, 5.85, 15.49], [-0.0, 7.8, 15.49], [-0.0, 7.8, 18.25], [1.95, 5.85, 18.25], [1.9, 5.8, 21.07], [-0.0, 7.71, 20.89], [-0.26, 3.79, 23.84], [1.86, 5.54, 24.16], [-1.19, 1.63, 42.87], [2.79, 3.55, 43.18], [-8.4, 12.6, 43.15], [-9.83, 10.33, 42.59], [0.74, 1.83, 42.43], [-9.27, 13.82, 42.36], [-9.69, 10.38, 40.95], [-1.47, 1.55, 40.86], [-9.07, 13.85, 40.63], [0.18, 3.77, 40.19], [-10.7, 11.53, 40.18], [0.39, 1.75, 39.85], [-7.88, 14.05, 38.8], [-1.29, 2.92, 38.36], [3.16, 4.28, 38.43], [1.56, 1.97, 38.16], [-9.92, 10.33, 37.67], [2.16, 5.4, 37.59], [1.82, 2.02, 36.48], [-8.21, 14.0, 36.4], [-1.49, 1.56, 35.91], [-10.39, 12.34, 35.66], [0.84, 3.14, 35.62], [-6.39, 14.19, 35.3], [-0.23, 1.76, 34.2], [-7.93, 15.31, 33.84], [-7.46, 12.8, 33.88], [1.37, 5.29, 33.59], [1.6, 1.94, 33.09], [-8.43, 13.92, 33.02], [1.63, 5.34, 31.91], [-0.6, 1.71, 31.83], [-8.26, 13.95, 31.29], [1.14, 3.97, 31.05], [-9.77, 11.67, 31.07], [1.29, 1.91, 30.62], [-7.01, 14.16, 29.7], [-0.34, 3.12, 29.24], [0.14, 0.53, 29.33], [-9.21, 13.82, 28.76], [1.35, 5.42, 28.42], [-0.83, 1.69, 28.49], [-9.2, 13.75, 27.0], [-7.55, 13.89, 26.57], [-0.44, 1.69, 26.86], [-9.66, 12.24, 26.38], [1.73, 3.38, 26.24], [1.51, 5.47, 26.08], [-7.7, 10.73, 42.87], [-7.61, 8.75, 43.18], [-3.2, 9.99, 43.15], [-4.63, 7.73, 42.59], [-5.76, 10.93, 42.43], [-4.07, 11.21, 42.36], [-4.49, 7.78, 40.95], [-7.97, 10.65, 40.86], [-3.87, 11.25, 40.63], [-6.32, 12.87, 40.19], [-5.5, 8.93, 40.18], [-6.11, 10.86, 39.85], [-6.58, 7.54, 38.8], [-7.8, 12.02, 38.36], [-7.24, 9.48, 38.43], [-4.94, 11.07, 38.16], [-4.72, 7.73, 37.67], [-8.24, 10.6, 37.59], [-4.69, 11.13, 36.48], [-6.91, 7.5, 36.4], [-7.99, 10.66, 35.91], [-5.19, 9.74, 35.66], [-5.66, 12.24, 35.62], [-5.09, 7.68, 35.3], [-6.73, 10.86, 34.2], [-6.62, 8.81, 33.84], [-6.16, 6.3, 33.88], [-9.03, 10.49, 33.59], [-4.91, 11.04, 33.09], [-7.13, 7.42, 33.02], [-8.77, 10.54, 31.91], [-7.1, 10.82, 31.83], [-6.97, 7.45, 31.31], [-5.4, 13.04, 31.09], [-4.61, 9.09, 31.19], [-5.27, 11.04, 30.63], [-5.69, 7.75, 29.84], [-6.9, 12.13, 29.13], [-6.28, 9.61, 29.23], [-3.9, 11.18, 28.9], [-9.11, 10.38, 28.6], [-7.43, 10.67, 28.42], [-3.88, 11.0, 27.17], [-6.27, 7.57, 26.5], [-7.35, 10.6, 26.76], [-4.21, 9.44, 26.56], [-5.01, 12.02, 26.45], [-9.44, 10.13, 26.35], [-2.49, 8.13, 42.87], [-2.41, 6.15, 43.18], [-1.9, 3.49, 43.15], [0.57, 5.13, 42.59], [-0.56, 8.33, 42.43], [-2.77, 4.71, 42.36], [0.71, 5.18, 40.95], [-2.77, 8.05, 40.86], [-2.57, 4.75, 40.63], [-5.02, 6.37, 40.19], [-0.3, 6.33, 40.18], [-0.91, 8.26, 39.85], [-1.38, 4.94, 38.8], [-2.59, 9.42, 38.36], [-2.04, 6.88, 38.43], [-3.64, 4.57, 38.16], [0.48, 5.13, 37.67], [-3.04, 8.0, 37.59], [-3.39, 4.62, 36.48], [-1.71, 4.9, 36.4], [-2.79, 8.06, 35.91], [0.01, 7.14, 35.66], [-4.36, 5.74, 35.62], [0.11, 5.08, 35.3], [-1.53, 8.26, 34.2], [-1.42, 6.21, 33.84], [-0.95, 3.7, 33.88], [-3.83, 7.89, 33.59], [-3.61, 4.54, 33.09], [-1.93, 4.82, 33.02], [-3.57, 7.94, 31.91], [-1.9, 8.22, 31.83], [-1.77, 4.93, 31.29], [-4.19, 6.56, 31.09], [0.64, 6.49, 31.09], [-3.91, 4.52, 30.95], [-0.34, 5.2, 29.63], [-5.28, 6.14, 28.56], [-0.79, 7.43, 29.32], [-1.96, 5.24, 28.3], [-3.55, 8.11, 28.9], [-1.92, 8.38, 28.4], [-2.05, 5.24, 26.6], [-0.51, 5.65, 25.97], [-1.94, 7.91, 26.83], [-2.29, 3.65, 26.11], [-3.53, 6.02, 26.01], [-4.34, 7.47, 27.08]], "relaxed_positions_A": [[-7.8, 11.7, 7.22], [-5.86, 9.74, 7.36], [-5.85, 9.76, 9.95], [-7.81, 11.71, 9.9], [-7.8, 11.7, 12.73], [-5.85, 9.75, 12.73], [-5.85, 9.75, 15.49], [-7.8, 11.7, 15.49], [-7.8, 11.7, 18.25], [-5.85, 9.75, 18.25], [-5.84, 9.8, 20.98], [-7.73, 11.73, 21.03], [-7.63, 7.76, 23.82], [-5.8, 9.74, 23.48], [-7.8, 15.6, 7.22], [-5.86, 13.64, 7.36], [-9.75, 9.76, 9.95], [3.89, 3.9, 9.9], [-7.8, 15.6, 12.73], [-5.85, 13.65, 12.73], [-5.85, 13.65, 15.49], [-7.8, 15.6, 15.49], [-7.8, 15.6, 18.25], [-5.85, 13.65, 18.25], [-9.72, 9.8, 21.02], [0.03, 0.06, 21.15], [-7.53, 11.79, 23.99], [-9.51, 10.0, 24.37], [-3.9, 7.8, 7.22], [-1.96, 5.84, 7.36], [-1.95, 5.85, 9.95], [-3.91, 7.81, 9.9], [-3.9, 7.8, 12.73], [-1.95, 5.85, 12.73], [-1.95, 5.85, 15.49], [-3.9, 7.8, 15.49], [-3.9, 7.8, 18.25], [-1.95, 5.85, 18.25], [-1.99, 5.81, 21.02], [-3.89, 7.8, 21.06], [-0.27, 7.91, 24.01], [-2.06, 5.58, 23.51], [-3.9, 11.7, 7.22], [-1.96, 9.74, 7.36], [-5.85, 5.85, 9.95], [-3.91, 11.71, 9.9], [-3.9, 11.7, 12.73], [-1.95, 9.75, 12.73], [-1.95, 9.75, 15.49], [-3.9, 11.7, 15.49], [-3.9, 11.7, 18.25], [-1.95, 9.75, 18.25], [-5.83, 5.83, 20.95], [-7.86, 7.91, 21.06], [-3.94, 7.85, 23.68], [-2.0, 9.75, 23.48], [-0.0, 3.9, 7.22], [-9.76, 13.64, 7.36], [1.95, 1.95, 9.95], [-0.01, 3.9, 9.9], [0.0, 3.9, 12.73], [1.95, 1.95, 12.73], [1.95, 1.95, 15.49], [0.0, 3.9, 15.49], [0.0, 3.9, 18.25], [1.95, 1.95, 18.25], [-9.7, 13.65, 21.08], [-0.06, 3.83, 21.16], [-11.65, 11.68, 23.97], [-9.29, 13.6, 23.52], [-0.0, 7.8, 7.22], [1.95, 5.84, 7.36], [-1.95, 1.95, 9.95], [-0.01, 7.81, 9.9], [0.0, 7.8, 12.73], [1.95, 5.85, 12.73], [1.95, 5.85, 15.49], [0.0, 7.8, 15.49], [0.0, 7.8, 18.25], [1.95, 5.85, 18.25], [1.88, 5.81, 21.05], [-0.02, 7.7, 21.01], [-0.26, 3.78, 23.82], [1.84, 5.53, 24.13], [-1.19, 1.64, 42.83], [2.79, 3.56, 43.14], [-8.4, 12.61, 43.11], [-9.83, 10.34, 42.55], [0.74, 1.84, 42.4], [-9.27, 13.83, 42.32], [-9.69, 10.39, 40.92], [-1.46, 1.56, 40.82], [-9.07, 13.86, 40.59], [0.19, 3.78, 40.16], [-10.7, 11.54, 40.15], [0.39, 1.77, 39.81], [-7.88, 14.06, 38.77], [-1.29, 2.93, 38.33], [3.16, 4.29, 38.39], [1.56, 1.98, 38.13], [-9.92, 10.34, 37.63], [2.16, 5.41, 37.56], [1.82, 2.04, 36.45], [-8.21, 14.01, 36.37], [-1.49, 1.57, 35.87], [-10.39, 12.35, 35.63], [0.84, 3.15, 35.58], [-6.39, 14.2, 35.26], [-0.23, 1.77, 34.17], [-7.92, 15.32, 33.8], [-7.45, 12.81, 33.85], [1.37, 5.3, 33.55], [1.6, 1.96, 33.06], [-8.43, 13.93, 32.98], [1.63, 5.35, 31.87], [-0.6, 1.73, 31.79], [-8.22, 13.96, 31.28], [1.17, 3.96, 31.05], [-9.78, 11.68, 31.05], [1.29, 1.91, 30.57], [-7.05, 14.16, 29.59], [-0.3, 3.13, 29.23], [0.14, 0.53, 29.3], [-9.21, 13.83, 28.81], [1.36, 5.44, 28.42], [-0.82, 1.71, 28.46], [-9.17, 13.78, 27.03], [-7.5, 13.96, 26.75], [-0.43, 1.71, 26.84], [-9.6, 12.28, 26.37], [1.75, 3.39, 26.27], [1.52, 5.47, 26.04], [-7.69, 10.74, 42.83], [-7.61, 8.76, 43.14], [-3.2, 10.01, 43.11], [-4.63, 7.74, 42.55], [-5.76, 10.95, 42.4], [-4.07, 11.23, 42.32], [-4.49, 7.79, 40.92], [-7.97, 10.66, 40.82], [-3.87, 11.26, 40.59], [-6.32, 12.89, 40.16], [-5.5, 8.94, 40.15], [-6.11, 10.87, 39.81], [-6.58, 7.56, 38.77], [-7.79, 12.04, 38.33], [-7.24, 9.49, 38.39], [-4.94, 11.08, 38.13], [-4.72, 7.74, 37.63], [-8.24, 10.62, 37.56], [-4.68, 11.14, 36.45], [-6.91, 7.51, 36.37], [-7.99, 10.67, 35.87], [-5.19, 9.75, 35.63], [-5.66, 12.26, 35.58], [-5.09, 7.7, 35.26], [-6.73, 10.87, 34.17], [-6.62, 8.82, 33.8], [-6.15, 6.31, 33.85], [-9.03, 10.5, 33.55], [-4.9, 11.06, 33.06], [-7.13, 7.43, 32.98], [-8.77, 10.55, 31.87], [-7.1, 10.83, 31.79], [-6.95, 7.44, 31.29], [-5.36, 13.03, 31.08], [-4.61, 9.11, 31.16], [-5.27, 11.05, 30.55], [-5.69, 7.75, 29.79], [-6.88, 12.12, 29.13], [-6.26, 9.61, 29.19], [-3.89, 11.19, 28.9], [-9.09, 10.38, 28.6], [-7.42, 10.67, 28.39], [-3.89, 11.01, 27.15], [-6.29, 7.59, 26.48], [-7.34, 10.61, 26.73], [-4.21, 9.46, 26.54], [-5.02, 12.05, 26.46], [-9.43, 10.16, 26.3], [-2.49, 8.14, 42.83], [-2.41, 6.16, 43.14], [-1.9, 3.51, 43.11], [0.57, 5.14, 42.55], [-0.56, 8.35, 42.4], [-2.77, 4.73, 42.32], [0.71, 5.19, 40.92], [-2.76, 8.06, 40.82], [-2.57, 4.76, 40.59], [-5.02, 6.38, 40.16], [-0.3, 6.34, 40.15], [-0.91, 8.27, 39.81], [-1.38, 4.96, 38.77], [-2.59, 9.44, 38.33], [-2.04, 6.89, 38.39], [-3.64, 4.58, 38.13], [0.48, 5.14, 37.63], [-3.04, 8.02, 37.56], [-3.38, 4.64, 36.45], [-1.71, 4.91, 36.37], [-2.79, 8.07, 35.87], [0.01, 7.15, 35.63], [-4.36, 5.76, 35.58], [0.11, 5.1, 35.26], [-1.53, 8.27, 34.17], [-1.42, 6.22, 33.8], [-0.95, 3.71, 33.85], [-3.83, 7.9, 33.55], [-3.6, 4.56, 33.06], [-1.93, 4.83, 32.98], [-3.57, 7.95, 31.87], [-1.9, 8.23, 31.79], [-1.77, 4.93, 31.26], [-4.19, 6.57, 31.06], [0.63, 6.49, 31.06], [-3.9, 4.53, 30.89], [-0.36, 5.21, 29.57], [-5.31, 6.13, 28.53], [-0.82, 7.43, 29.29], [-1.99, 5.21, 28.31], [-3.58, 8.1, 28.86], [-1.94, 8.37, 28.36], [-2.06, 5.22, 26.59], [-0.51, 5.64, 25.99], [-1.97, 7.88, 26.8], [-2.27, 3.64, 26.09], [-3.56, 5.98, 26.03], [-4.36, 7.46, 27.03]], "largest_force_eV_per_A": 0.079}, "notes_on_the_results": {"warnings": ["The joined cell has rearranged, moving an atom of O in ScVO₄ by 1.4 Å, and another search could end elsewhere."]}, "run_times": ["structure search with the learned potential PET-MAD and D3 (228 atoms): 881 s on 16 vCPUs (AMD EPYC).", "r²SCAN+rVV10 potentials and edges of a bulk crystal in our DFT code, 2 runs (2 to 12 atoms): 4 to 7 s each on 16 vCPUs (AMD EPYC).", "HSE06 band edges of a bulk crystal in our DFT code, 2 runs (2 to 12 atoms): 5 to 10 s each on 16 vCPUs (AMD EPYC).", "r²SCAN+rVV10 relaxation of a slab in our DFT code, 3 runs (84 to 228 atoms): 104 to 1,232 s each on 16 vCPUs (AMD EPYC).", "r²SCAN+rVV10 single point of a slab in our DFT code, 3 runs (84 to 228 atoms): 80 to 772 s each on 16 vCPUs (AMD EPYC)."]}